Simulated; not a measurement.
{"formula": "Ag2MgF8", "space_group": "P2_1/c", "property": "orbital make-up of the electronic states", "method": {"name": "r²SCAN, with Löwdin's projections of the states", "program": "our DFT code", "known_error": "In our tests on 61 crystals, our DFT code and VASP agreed within 0.05 eV on a centre and 1 point on a share nine times in ten, but another choice of orbitals often changes a share by 10 to 60% of itself, and typically moves a centre by 0.1 eV, or by 0.3 for an early metal's d and 0.7 for a metal's p."}, "notes": ["Our DFT code projects the states on free atoms' orbitals, made orthogonal by Löwdin's method, and our own script averages over energy, so counts and shares are approximate.", "A shell's centre is the mean energy of the middle 80% of its filled states, over all its element's atoms, and its marks are the means around their 10% and 90% points. Its count includes its share of the bonds, so a formally empty shell has one too.", "What a shell has below the lowest energy that is counted, as in the 2s bands of N, O and F, is left out, so its count can be short.", "Energies are from the valence-band top, and states are counted down to −12 eV. A shell may have gaps between its marks, so its centre is a mean and needn't be a level. Weight in a distant band can pull a mark far out, and the centre too.", "The shares of the highest filled and the lowest empty state are means over any states that are degenerate with them. Those within 0.3 eV can differ, since a flatter band nearby can outweigh that state.", "The rest of the states lies in shells that aren't named, such as most elements' outer s, or in no orbital, as between the atoms. Most metals' empty p shells aren't projected on, so their neighbours' counts and shares take in part of that weight.", "The remaining notes are on the crystal's structure and ground state.", "In our tests on oxides and fluorides of Cu or Ag that is beyond divalent, the gap in r²SCAN was typically 45 to 65% narrower than HSE06's, which may itself be too wide."], "structure": {"cell": {"a": 5.47, "b": 5.186, "c": 10.903, "beta": 108.99}, "sites": [["Ag", "4e", 0.3609, 0.2227, 0.3263], ["Mg", "2a", 0, 0, 0], ["F", "4e", 0.0601, 0.1381, 0.1795], ["F", "4e", 0.1585, 0.2013, 0.4425], ["F", "4e", 0.3334, 0.6908, 0.5306], ["F", "4e", 0.4389, 0.7305, 0.2871]], "relaxed_in": "r²SCAN", "starting_structure": "a guess, made by putting other elements into another crystal's structure, and relaxing or resizing it with learned potentials"}, "values": {"filled_shells": {"Ag 4d": {"electrons_per_atom": 8.9, "centre_eV": -3.01, "lower_mark_eV": -5.4, "upper_mark_eV": -0.5}, "F 2p": {"electrons_per_atom": 5.6, "centre_eV": -2.28, "lower_mark_eV": -4.8, "upper_mark_eV": -0.6}}, "shares_within_0.3_eV_of_the_valence_band_top_percent": {"F 2p": 58, "Ag 4d": 40, "the rest": 2}, "shares_within_0.3_eV_of_the_conduction_band_bottom_percent": {"F 2p": 50, "Ag 4d": 46, "the rest": 4}, "shares_of_the_highest_filled_state_percent": {"F 2p": 58, "Ag 4d": 40, "the rest": 2}, "shares_of_the_lowest_empty_state_percent": {"Ag 4d": 48, "F 2p": 47, "the rest": 5}}, "ground_state": {"method": "r²SCAN", "program": "our DFT code", "energy_above_hull_meV_per_atom": 0, "magnetic_order": "none"}, "run_times": {"this_property": ["Our DFT code, r²SCAN single point with density of states (22 atoms, 75 k-points, 726-point k-mesh for the density of states): 46 s on 16 vCPUs (AMD EPYC)."]}}